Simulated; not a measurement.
{"formula": "Ir3PdSn4", "space_group": "P2/m", "property": "orbital make-up of the electronic states", "method": {"name": "r²SCAN, with Löwdin's projections of the states", "program": "our DFT code", "known_error": "In our tests on 61 crystals, our DFT code and VASP agreed within 0.05 eV on a centre and 1 point on a share nine times in ten, but another choice of orbitals often changes a share by 10 to 60% of itself, and typically moves a centre by 0.1 eV, or by 0.3 for an early metal's d and 0.7 for a metal's p."}, "notes": ["Our DFT code projects the states on free atoms' orbitals, made orthogonal by Löwdin's method, and our own script averages over energy, so counts and shares are approximate.", "A shell's centre is the mean energy of the middle 80% of its filled states, over all its element's atoms, and its marks are the means around their 10% and 90% points. Its count includes its share of the bonds, so a formally empty shell has one too.", "Energies are from the Fermi level, and states are counted down to −12 eV, or −17 for Sn 5s and Sn 5p. A shell may have gaps between its marks, so its centre is a mean and needn't be a level. Weight in a distant band can pull a mark far out, and the centre too.", "Densities of states are of both spins, and are converged to about 5%, except beside narrow peaks and in dips. Those at the Fermi level are averaged over about 0.1 eV, so beside a steep edge they take in its tail.", "The rest of the states lies in shells that aren't named, such as most elements' outer s, or in no orbital, as between the atoms. Most metals' empty p shells aren't projected on, so their neighbours' counts and shares take in part of that weight.", "These states are calculated without spin–orbit coupling, which would split Ir 5d and Sn 5p."], "structure": {"cell": {"a": 5.619, "b": 4.014, "c": 6.955, "beta": 90.12}, "sites": [["Ir", "1a", 0, 0, 0], ["Ir", "1d", 0.5, 0, 0], ["Ir", "1f", 0, 0.5, 0.5], ["Pd", "1h", 0.5, 0.5, 0.5], ["Sn", "2m", 0.2406, 0, 0.6703], ["Sn", "2n", 0.2474, 0.5, 0.1639]], "relaxed_in": "r²SCAN", "starting_structure": "a guess, made by putting other elements into another crystal's structure, and relaxing or resizing it with learned potentials"}, "values": {"filled_shells": {"Ir 5d": {"electrons_per_atom": 8.2, "centre_eV": -2.62, "lower_mark_eV": -5.0, "upper_mark_eV": -1.0}, "Pd 4d": {"electrons_per_atom": 9.3, "centre_eV": -3.53, "lower_mark_eV": -5.1, "upper_mark_eV": -1.9}, "Sn 5s": {"electrons_per_atom": 1.4, "centre_eV": -7.73, "lower_mark_eV": -9.7, "upper_mark_eV": -2.9}, "Sn 5p": {"electrons_per_atom": 2.4, "centre_eV": -3.64, "lower_mark_eV": -6.8, "upper_mark_eV": -1.0}}, "states_at_the_fermi_level_per_eV_per_atom": 0.4, "mean_states_per_eV_per_atom_in_ranges_from_the_fermi_level": {"−1.5 to 0 eV": 0.62, "−0.3 to 0 eV": 0.38, "0 to 0.3 eV": 0.39, "0 to 1.5 eV": 0.36}, "shares_at_the_fermi_level_percent": {"Sn 5p": 40, "Ir 5d": 40, "Sn 5s": 7, "Pd 4d": 6, "the rest": 7}, "states_at_the_fermi_level_per_eV_per_atom_of_its_element": {"Ir 5d": 0.42, "Pd 4d": 0.19, "Sn 5s": 0.054, "Sn 5p": 0.32}}, "ground_state": {"method": "r²SCAN", "program": "our DFT code", "energy_above_hull_meV_per_atom": 0, "magnetic_order": "none"}, "notes_on_the_results": {"notes": ["Within 1.5 eV of the Fermi level the density of states, per eV and atom and averaged over about 0.1 eV, is highest (1.23) at the lower end of that range. Within 1.5 eV of the Fermi level it is lowest (0.31) at +1.20 eV."]}, "run_times": {"this_property": ["Our DFT code, r²SCAN single point with density of states (8 atoms, 315 k-points, 1,920-point k-mesh for the density of states): 31 s on 16 vCPUs (AMD EPYC)."]}}